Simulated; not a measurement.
{"series": "Diffusion of Cu along the (10-11)[1-210] symmetric tilt boundary of metals", "what_changes": "the host", "about": "These values are gathered from the members' own records, and the series may have further members that aren't given here. A pair of members is compared in the methods that have both. The methods disagree on it if two put it in opposite orders, each by more than any stated margin, and it's otherwise too close to tell if one is within that margin. Signs are counted likewise. A percentage is null where the mean size is within the margin. Agreement between methods doesn't show that they're right.", "quantities": [{"quantity": "activation energy in the easiest direction, in eV", "methods_and_checks": [{"for": ["Co (hcp)"], "about": "Each activation energy counts from the lowest state in its own cell, so a boundary that binds the mover can have a higher one than the crystal and still carry more. H, B, C, N and O were made to travel only as interstitials. This sort missed its lab check, of activation energies in metals. Differences between guests in one metal were off by 0.41 eV, or 148% of their measured size. Differences between metals' self-diffusion were off by 0.50 eV, or 54% of their measured size. Most guests' measurements are of the triple product, which includes segregation, and were compared with the route's top over the guest in the perfect crystal. The median of three of our higher-energy boundaries stood for a polycrystal. Each was taken in its easiest direction, though a real polycrystal needs the harder ones too."}, {"for": ["Ru (hcp)"], "about": "r²SCAN forms and saddles in the DFT code, from a learned potential's search, with the other methods as single points on those structures, scaled to their own lattices. They're at 0 K, with one defect in a small periodic cell. Each activation energy counts from the lowest state in its own cell, so a boundary that binds the mover can have a higher one than the crystal and still carry more. H, B, C, N and O were made to travel only as interstitials. This sort missed its lab check, of activation energies in metals. Differences between guests in one metal were off by 0.41 eV, or 148% of their measured size. Differences between metals' self-diffusion were off by 0.50 eV, or 54% of their measured size. Most guests' measurements are of the triple product, which includes segregation, and were compared with the route's top over the guest in the perfect crystal. The median of three of our higher-energy boundaries stood for a polycrystal. Each was taken in its easiest direction, though a real polycrystal needs the harder ones too."}], "members": [{"member": "Co (hcp)"}, {"member": "Ru (hcp)", "r²SCAN": 3.85, "PBEsol": 4.09, "RPBE": 3.58}]}, {"quantity": "segregation energy of the lowest state, in eV (negative where it's bound)", "methods_and_checks": [{"for": ["Co (hcp)"], "about": "Each activation energy counts from the lowest state in its own cell, so a boundary that binds the mover can have a higher one than the crystal and still carry more. H, B, C, N and O were made to travel only as interstitials. This sort missed its lab check, of activation energies in metals. Differences between guests in one metal were off by 0.41 eV, or 148% of their measured size. Differences between metals' self-diffusion were off by 0.50 eV, or 54% of their measured size. Most guests' measurements are of the triple product, which includes segregation, and were compared with the route's top over the guest in the perfect crystal. The median of three of our higher-energy boundaries stood for a polycrystal. Each was taken in its easiest direction, though a real polycrystal needs the harder ones too."}, {"for": ["Ru (hcp)"], "about": "r²SCAN forms and saddles in the DFT code, from a learned potential's search, with the other methods as single points on those structures, scaled to their own lattices. They're at 0 K, with one defect in a small periodic cell. Each activation energy counts from the lowest state in its own cell, so a boundary that binds the mover can have a higher one than the crystal and still carry more. H, B, C, N and O were made to travel only as interstitials. This sort missed its lab check, of activation energies in metals. Differences between guests in one metal were off by 0.41 eV, or 148% of their measured size. Differences between metals' self-diffusion were off by 0.50 eV, or 54% of their measured size. Most guests' measurements are of the triple product, which includes segregation, and were compared with the route's top over the guest in the perfect crystal. The median of three of our higher-energy boundaries stood for a polycrystal. Each was taken in its easiest direction, though a real polycrystal needs the harder ones too."}], "members": [{"member": "Co (hcp)"}, {"member": "Ru (hcp)"}]}, {"quantity": "activation energy in the easiest direction less the perfect crystal's, in eV", "methods_and_checks": [{"for": ["Co (hcp)"], "about": "Each activation energy counts from the lowest state in its own cell, so a boundary that binds the mover can have a higher one than the crystal and still carry more. H, B, C, N and O were made to travel only as interstitials. This sort missed its lab check, of activation energies in metals. Differences between guests in one metal were off by 0.41 eV, or 148% of their measured size. Differences between metals' self-diffusion were off by 0.50 eV, or 54% of their measured size. Most guests' measurements are of the triple product, which includes segregation, and were compared with the route's top over the guest in the perfect crystal. The median of three of our higher-energy boundaries stood for a polycrystal. Each was taken in its easiest direction, though a real polycrystal needs the harder ones too."}, {"for": ["Ru (hcp)"], "about": "r²SCAN forms and saddles in the DFT code, from a learned potential's search, with the other methods as single points on those structures, scaled to their own lattices. They're at 0 K, with one defect in a small periodic cell. Each activation energy counts from the lowest state in its own cell, so a boundary that binds the mover can have a higher one than the crystal and still carry more. H, B, C, N and O were made to travel only as interstitials. This sort missed its lab check, of activation energies in metals. Differences between guests in one metal were off by 0.41 eV, or 148% of their measured size. Differences between metals' self-diffusion were off by 0.50 eV, or 54% of their measured size. Most guests' measurements are of the triple product, which includes segregation, and were compared with the route's top over the guest in the perfect crystal. The median of three of our higher-energy boundaries stood for a polycrystal. Each was taken in its easiest direction, though a real polycrystal needs the harder ones too."}], "members": [{"member": "Co (hcp)"}, {"member": "Ru (hcp)", "r²SCAN": -0.89, "PBEsol": -0.93, "RPBE": -0.85}]}, {"quantity": "activation energy of that mover's dilute flux in the easiest direction less the perfect crystal's, in eV (with the segregation energy counted)", "methods_and_checks": [{"for": ["Co (hcp)"], "about": "Each activation energy counts from the lowest state in its own cell, so a boundary that binds the mover can have a higher one than the crystal and still carry more. H, B, C, N and O were made to travel only as interstitials. This sort missed its lab check, of activation energies in metals. Differences between guests in one metal were off by 0.41 eV, or 148% of their measured size. Differences between metals' self-diffusion were off by 0.50 eV, or 54% of their measured size. Most guests' measurements are of the triple product, which includes segregation, and were compared with the route's top over the guest in the perfect crystal. The median of three of our higher-energy boundaries stood for a polycrystal. Each was taken in its easiest direction, though a real polycrystal needs the harder ones too."}, {"for": ["Ru (hcp)"], "about": "r²SCAN forms and saddles in the DFT code, from a learned potential's search, with the other methods as single points on those structures, scaled to their own lattices. They're at 0 K, with one defect in a small periodic cell. Each activation energy counts from the lowest state in its own cell, so a boundary that binds the mover can have a higher one than the crystal and still carry more. H, B, C, N and O were made to travel only as interstitials. This sort missed its lab check, of activation energies in metals. Differences between guests in one metal were off by 0.41 eV, or 148% of their measured size. Differences between metals' self-diffusion were off by 0.50 eV, or 54% of their measured size. Most guests' measurements are of the triple product, which includes segregation, and were compared with the route's top over the guest in the perfect crystal. The median of three of our higher-energy boundaries stood for a polycrystal. Each was taken in its easiest direction, though a real polycrystal needs the harder ones too."}], "members": [{"member": "Co (hcp)"}, {"member": "Ru (hcp)"}]}]}